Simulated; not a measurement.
{"formula": "AlPSe4", "space_group": "P-42c", "property": "effective masses", "method": {"name": "r²SCAN+rVV10 without spin–orbit coupling or phonons, as the bare bands' conductivity masses, averaged over each edge's carriers at 300 K", "program": "The DFT code and BoltzTraP2 26.3.1", "known_error": "In our tests against HSE06 with spin–orbit coupling, r²SCAN's mean masses were 8% off for the electrons of 12 semiconductors and 13% off for the holes of nine, which were mostly too light."}, "notes": ["A carrier's mass is the harmonic mean over directions.", "The distance to the next band is the least at one k-point, among the states within 0.1 eV of the edge.", "The remaining notes are on the crystal's structure and ground state.", "The gap in r²SCAN+rVV10 is typically 20 to 30% too narrow, by our tests."], "values": {"electron_mass_mₑ": 0.87, "electron_masses_by_direction_mₑ": {"in the ab plane": 1.1, "along c": 0.65}, "electron_density_of_states_mass_mₑ": 0.86, "effective_density_of_conduction_states_at_300_K_per_cm3": 2e+19, "conduction_bottom_at": "Γ", "distance_to_the_next_conduction_band_eV": 0.74, "hole_mass_mₑ": 1.1, "hole_masses_by_direction_mₑ": {"in the ab plane": 1.1, "along c": 0.91}, "hole_density_of_states_mass_mₑ": 0.95, "effective_density_of_valence_states_at_300_K_per_cm3": 2.3e+19, "valence_top_at": "M", "distance_to_the_next_valence_band_eV": 0.63}, "structure": {"cell": {"a": 6.046, "c": 9.042}, "sites": [["Al", "2a", 0, 0, 0.25], ["P", "2b", 0.5, 0, 0.25], ["Se", "8n", 0.2048, 0.271, 0.6134]], "relaxed_in": "r²SCAN+rVV10", "starting_structure": "a guess, made by putting other elements into another crystal's structure, and relaxing or resizing it with learned potentials"}, "ground_state": {"method": "r²SCAN+rVV10", "program": "dft", "energy_above_hull_meV_per_atom": 0, "magnetic_order": "none"}, "run_times": {"this_property": ["r²SCAN+rVV10 single point with band energies (12 atoms, 36 k-points, bands at 24 k-points): 19 s on 4 vCPUs (AMD EPYC).", "r²SCAN+rVV10 single point with band energies, 4 runs (12 atoms, 36 k-points): from 11 s (bands at 113 k-points) to 33 s (bands at 135 k-points) on 16 vCPUs (AMD EPYC), summing to 74 s.", "BoltzTraP2, band interpolation and Boltzmann transport (12 atoms, 5 bands, 232 irreducible k-points): 3 s on 4 vCPUs (AMD EPYC).", "Together these used 21 vCPU-minutes."]}}